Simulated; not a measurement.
{"formula": "Cs2Ca2Si3O9", "space_group": "Pc", "property": "Bader charges", "method": {"name": "r²SCAN, with Bader's analysis of the density", "program": "our DFT code", "known_error": "In our tests on over 100 crystals, our DFT code's and VASP's mean charges of an element differed by 0.01 e in the median, and by about 0.3 e at most, in perchlorates, where our DFT code's match a calculation with all the electrons."}, "notes": ["Sites are numbered by element in the order of the structure's list, and are given only where an element's atoms differ by 0.05 e or more.", "A Bader charge is not an oxidation state: in a salt it's usually smaller, and in an alloy it also counts how the atoms share the space.", "Our own script averages the atoms' charges, and gives any maximum of the density on a bond between two like atoms of a non-metal or metalloid to those atoms.", "The remaining notes are on the crystal's structure and ground state.", "The gap in r²SCAN is typically 20 to 30% too narrow, by our tests."], "structure": {"cell": {"a": 6.654, "b": 7.52, "c": 12.297, "beta": 119.56}, "sites": [["Cs", "2a", 0, 0.1031, 0], ["Cs", "2a", 0.3901, 0.1591, 0.3739], ["Ca", "2a", 0.4391, 0.3376, 0.689], ["Ca", "2a", 0.9133, 0.4371, 0.4161], ["Si", "2a", 0.4398, 0.3572, 0.9569], ["Si", "2a", 0.6808, 0.0785, 0.1832], ["Si", "2a", 0.9866, 0.2546, 0.7175], ["O", "2a", 0.039, 0.3258, 0.611], ["O", "2a", 0.2422, 0.2266, 0.8459], ["O", "2a", 0.3134, 0.4907, 0.0071], ["O", "2a", 0.4656, 0.0446, 0.6588], ["O", "2a", 0.5737, 0.4498, 0.8925], ["O", "2a", 0.6109, 0.2124, 0.0626], ["O", "2a", 0.7937, 0.1868, 0.3118], ["O", "2a", 0.8251, 0.3704, 0.7525], ["O", "2a", 0.8855, 0.0486, 0.6819]], "relaxed_in": "r²SCAN", "starting_structure": "a guess, made by putting other elements into another crystal's structure, and relaxing or resizing it with learned potentials"}, "values": {"mean_charges_e": {"Cs": 0.86, "Ca": 1.62, "Si": 3.32, "O": -1.66}, "charges_of_unlike_sites_e": {"O1": -1.63, "O2": -1.71, "O3": -1.64, "O4": -1.63, "O5": -1.63, "O6": -1.71, "O7": -1.63, "O8": -1.63, "O9": -1.71}, "mean_basin_volumes_Å3": {"Cs": 34.5, "Ca": 12.8, "Si": 2.9, "O": 17.9}}, "ground_state": {"method": "r²SCAN", "program": "our DFT code", "energy_above_hull_meV_per_atom": 0, "magnetic_order": "none"}, "run_times": {"this_property": ["Our DFT code, r²SCAN single point with Bader charges (32 atoms, 72 k-points): 45 s on 16 vCPUs (Intel Xeon)."]}}